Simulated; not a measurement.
{"series": "Reactions with SiH2Cl2 in the gas: silylation, by its H–SiHCl2, at a precursor's H", "what_changes": "the precursor, which may be a fragment of one or the product of its earlier exchanges, and may never have been made", "about": "These values are gathered from the members' own records, and the series may have further members that aren't given here. A pair of members is compared in the methods that have both. The methods disagree on it if two put it in opposite orders, each by more than any stated margin, and it's otherwise too close to tell if one is within that margin. Signs are counted likewise. A percentage is null where the mean size is within the margin. Agreement between methods doesn't show that they're right.", "quantities": [{"quantity": "the reaction's enthalpy at 298 K, in kJ/mol", "methods_and_checks": ["Single points in def2-TZVPD in PySCF, on ωB97X-D3(BJ) structures (or in a few cases ωB97X-V's) that the learned potential OrbMol-v2 proposed, with harmonic thermal terms. Each is one reaction of free molecules in the gas, which was listed by rule, and the pair may react faster in another way. Against measurements on small molecules, ωB97M-V missed three of our five marks. Its reaction enthalpies are off by 7 kJ/mol on average (8%) in 27 cases with no transition metal, which passed, and by 20 (24%) in 14 with one, which missed. Its 16 rates of abstraction are off threefold on average, which passed. Its 12 other rates are off twentyfold, and their changes between like cases by 106%, which missed. The worst are its only two of transition metals: Ti(NMe2)4 with NH3 is ten million times too slow, for no known reason, and Fe(CO)4 with H2, which changes spin, 20,000 times too fast. Its 20 activation energies are off by 7 kJ/mol (42%), which missed. In that order CCSD(T), which lacks that Ti case, is off by 6%, 16%, elevenfold, eightfold and 21%. Four more cases have no calculated rate. Nearly all the rates are of silanes and germanes, and none is of Mo, W, Ru, Rh or Ir, nor of an exchange between centres, a silylation, an addition to an oxo or a transfer of O."], "members": [{"member": "AlH(CH3)2 + SiH2Cl2 → Al(SiHCl2)(CH3)2 + H2", "ωB97M-V": 11.7, "PW6B95-D3(BJ)": 1.6, "PBE0-D3(BJ)": -3.6, "r²SCAN-D4": 0.7}, {"member": "GeH4 + SiH2Cl2 → GeH3SiHCl2 + H2", "ωB97M-V": 2.6, "PW6B95-D3(BJ)": -2.5, "PBE0-D3(BJ)": -6.2, "r²SCAN-D4": -5.1}, {"member": "MoH2Cp2 + SiH2Cl2 → MoH(SiHCl2)Cp2 + H2 (Cp is cyclopentadienyl, C5H5)", "ωB97M-V": -69.0, "PW6B95-D3(BJ)": -75.9, "PBE0-D3(BJ)": -72.0, "r²SCAN-D4": -60.5}, {"member": "SiH2Cl2 + SiH2Cl2 → SiHCl2SiHCl2 + H2", "ωB97M-V": 21.7, "PW6B95-D3(BJ)": 13.3, "PBE0-D3(BJ)": 7.8, "r²SCAN-D4": 10.8}, {"member": "SiH2I2 + SiH2Cl2 → SiHCl2SiHI2 + H2", "ωB97M-V": 11.0, "PW6B95-D3(BJ)": 0.8, "PBE0-D3(BJ)": -3.9, "r²SCAN-D4": 0.3}, {"member": "SiH3N(CH3)2 + SiH2Cl2 → CH3N(CH3)SiH2SiHCl2 + H2", "ωB97M-V": 13.8, "PW6B95-D3(BJ)": 5.3, "PBE0-D3(BJ)": -0.1, "r²SCAN-D4": 3.0}, {"member": "WH2Cp2 + SiH2Cl2 → WH(SiHCl2)Cp2 + H2 (Cp is cyclopentadienyl, C5H5)", "ωB97M-V": -63.6, "PW6B95-D3(BJ)": -70.1, "PBE0-D3(BJ)": -66.9, "r²SCAN-D4": -56.2}], "agreement": {"margin": 4.0, "all methods": {"on_each_member's_sign": {"agree": 3, "disagree": 0, "too_close_to_tell": 4}, "on_each_pair's_order": {"agree": 16, "disagree": 0, "too_close_to_tell": 5}}, "PW6B95-D3(BJ) against ωB97M-V": {"on_each_member's_sign": {"agree": 4, "disagree": 0, "too_close_to_tell": 3}, "on_each_pair's_order": {"agree": 17, "disagree": 0, "too_close_to_tell": 4}, "mean_difference": -7.96, "mean_absolute_difference_as_percent_of_the_mean_size": 28.8, "mean_absolute_difference_in_changes_between_members_as_percent_of_their_mean_size": 5.5}, "PBE0-D3(BJ) against ωB97M-V": {"on_each_member's_sign": {"agree": 3, "disagree": 0, "too_close_to_tell": 4}, "on_each_pair's_order": {"agree": 16, "disagree": 0, "too_close_to_tell": 5}, "mean_difference": -10.4, "mean_absolute_difference_as_percent_of_the_mean_size": 37.8, "mean_absolute_difference_in_changes_between_members_as_percent_of_their_mean_size": 15.0}, "r²SCAN-D4 against ωB97M-V": {"on_each_member's_sign": {"agree": 3, "disagree": 0, "too_close_to_tell": 4}, "on_each_pair's_order": {"agree": 18, "disagree": 0, "too_close_to_tell": 3}, "mean_difference": -5.03, "mean_absolute_difference_as_percent_of_the_mean_size": 34.6, "mean_absolute_difference_in_changes_between_members_as_percent_of_their_mean_size": 22.5}}}, {"quantity": "the enthalpy of the fastest path's highest saddle over the free reactants at 298 K, in kJ/mol", "methods_and_checks": ["Single points in def2-TZVPD in PySCF, on ωB97X-D3(BJ) structures (or in a few cases ωB97X-V's) that the learned potential OrbMol-v2 proposed, with harmonic thermal terms. Each is one reaction of free molecules in the gas, which was listed by rule, and the pair may react faster in another way. Against measurements on small molecules, ωB97M-V missed three of our five marks. Its reaction enthalpies are off by 7 kJ/mol on average (8%) in 27 cases with no transition metal, which passed, and by 20 (24%) in 14 with one, which missed. Its 16 rates of abstraction are off threefold on average, which passed. Its 12 other rates are off twentyfold, and their changes between like cases by 106%, which missed. The worst are its only two of transition metals: Ti(NMe2)4 with NH3 is ten million times too slow, for no known reason, and Fe(CO)4 with H2, which changes spin, 20,000 times too fast. Its 20 activation energies are off by 7 kJ/mol (42%), which missed. In that order CCSD(T), which lacks that Ti case, is off by 6%, 16%, elevenfold, eightfold and 21%. Four more cases have no calculated rate. Nearly all the rates are of silanes and germanes, and none is of Mo, W, Ru, Rh or Ir, nor of an exchange between centres, a silylation, an addition to an oxo or a transfer of O."], "members": [{"member": "AlH(CH3)2 + SiH2Cl2 → Al(SiHCl2)(CH3)2 + H2", "ωB97M-V": 104.9, "PW6B95-D3(BJ)": 89.5, "PBE0-D3(BJ)": 73.7, "r²SCAN-D4": 72.6}, {"member": "GeH4 + SiH2Cl2 → GeH3SiHCl2 + H2", "ωB97M-V": 265.7, "PW6B95-D3(BJ)": 250.7, "PBE0-D3(BJ)": 236.2, "r²SCAN-D4": 236.7}, {"member": "SiH2Cl2 + SiH2Cl2 → SiHCl2SiHCl2 + H2", "ωB97M-V": 280.2, "PW6B95-D3(BJ)": 263.2, "PBE0-D3(BJ)": 246.4, "r²SCAN-D4": 248.4}, {"member": "SiH2I2 + SiH2Cl2 → SiHCl2SiHI2 + H2", "ωB97M-V": 267.2, "PW6B95-D3(BJ)": 248.6, "PBE0-D3(BJ)": 231.4, "r²SCAN-D4": 236.2}, {"member": "SiH3N(CH3)2 + SiH2Cl2 → CH3N(CH3)SiH2SiHCl2 + H2", "ωB97M-V": 223.2, "PW6B95-D3(BJ)": 205.8, "PBE0-D3(BJ)": 189.9, "r²SCAN-D4": 189.7}, {"member": "WH2Cp2 + SiH2Cl2 → WH(SiHCl2)Cp2 + H2 (Cp is cyclopentadienyl, C5H5)", "ωB97M-V": 143.7, "PW6B95-D3(BJ)": 123.0, "PBE0-D3(BJ)": 117.2, "r²SCAN-D4": 128.0}], "agreement": {"margin": 4.0, "all methods": {"on_each_member's_sign": {"agree": 6, "disagree": 0}, "on_each_pair's_order": {"agree": 14, "disagree": 0, "too_close_to_tell": 1}}, "PW6B95-D3(BJ) against ωB97M-V": {"on_each_member's_sign": {"agree": 6, "disagree": 0}, "on_each_pair's_order": {"agree": 14, "disagree": 0, "too_close_to_tell": 1}, "mean_difference": -17.3, "mean_absolute_difference_as_percent_of_the_mean_size": 8.1, "mean_absolute_difference_in_changes_between_members_as_percent_of_their_mean_size": 3.0}, "PBE0-D3(BJ) against ωB97M-V": {"on_each_member's_sign": {"agree": 6, "disagree": 0}, "on_each_pair's_order": {"agree": 14, "disagree": 0, "too_close_to_tell": 1}, "mean_difference": -31.7, "mean_absolute_difference_as_percent_of_the_mean_size": 14.8, "mean_absolute_difference_in_changes_between_members_as_percent_of_their_mean_size": 4.8}, "r²SCAN-D4 against ωB97M-V": {"on_each_member's_sign": {"agree": 6, "disagree": 0}, "on_each_pair's_order": {"agree": 14, "disagree": 0, "too_close_to_tell": 1}, "mean_difference": -28.9, "mean_absolute_difference_as_percent_of_the_mean_size": 13.5, "mean_absolute_difference_in_changes_between_members_as_percent_of_their_mean_size": 7.7}}}]}